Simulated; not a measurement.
{"series": "Wet etching by HF₂⁻, with 3 further water molecules: M(OH)F(H₂O)–NHM(OH)₂(H₂O)", "what_changes": "the element M", "about": "These values are gathered from the members' own records, and the series may have further members that aren't given here. A pair of members is compared in the methods that have both. The methods disagree on it if two put it in opposite orders, each by more than any stated margin, and it's otherwise too close to tell if one is within that margin. Signs are counted likewise. A percentage is null where the mean size is within the margin. Agreement between methods doesn't show that they're right.", "quantities": [{"quantity": "the free-energy barrier at 25 °C, in kJ/mol, as the largest rise from the separate reactants, their complex or an intermediate", "methods_and_checks": ["Each cluster is a free molecule, whose name gives the bond that breaks after a dash, or as atoms 1 and 2 of its SMILES, and one step's rate isn't a film's etch rate. The functionals' values are def2-TZVPD single points by PySCF 2.15.1, in SMD water unless another continuum is named, on B3LYP-D4's structures, which a learned potential proposed, and with B3LYP-D4's vibrations. Any CCSD(T) is Psi4 1.11's DLPNO, with MP2's correction to the basis limit and ωB97M-V's solvation. The separate reactants are the cluster alone, and the etchant with its waters, each at 1 mol/L but for water, which is pure. Every method's barrier is along the path whose top is the lowest found by ωB97M-V, though it may start from a minimum beside that path, and every method's highest free energy is on that same path, which needn't be the lowest by the other methods. These calculations missed their check against measurements. ωB97M-V's barriers are 13 kJ/mol (17%) off on average for molecules in water, and order 49 of 53 clearly different pairs rightly, but its differences are about as far off as the measured ones are large. Against films' etch rates it's 27 kJ/mol (30%) off for Si, Ge and their compounds, and 44 (54%) too low for metals' oxides. It orders only 24 of 35 clear pairs of films rightly, and wrongly makes nitride faster than silica in dilute HF, and Ge slower than Si in H₂O₂.", "A metal starts with at most four neighbours here, fewer than it has in many solids, and so may react far more easily than its film. Its levels include its uptake of water, which is taken to be fast, so they aren't like for like with a nonmetal's. It can take up only the case's own few waters, which it shares with any second metal, so it may still have too few."], "members": [{"member": "Al(OH)F(H₂O)–NHAl(OH)₂(H₂O)", "note": "Binding first. The cluster's form has NH₂(Al)(Al) and OH(Al) in place of the named form's NH(Al)(Al) and OH₂(Al), since none was found that is clearly lower by ωB97M-V. Its record lists a doubt.", "ωB97M-V": 44.5, "PBE0-D3(BJ)": 37.6, "r²SCAN-D4": 39.3, "LC-ωPBE-D3(BJ)": 45.0, "ωB97M-V in C-PCM": 48.1}, {"member": "Ga(OH)F(H₂O)–NHGa(OH)₂(H₂O)", "note": "Binding first. The cluster's form has NH₂(Ga)(Ga) and OH(Ga) in place of the named form's NH(Ga)(Ga) and OH₂(Ga), since none was found that is clearly lower by ωB97M-V.", "ωB97M-V": 67.4, "r²SCAN-D4": 65.6, "LC-ωPBE-D3(BJ)": 66.8, "ωB97M-V in C-PCM": 65.0}, {"member": "In(OH)F(H₂O)–NHIn(OH)₂(H₂O)", "note": "Binding first. The cluster's form has NH₂(In)(In) and OH(In) in place of the named form's NH(In)(In) and OH₂(In), since none was found that is clearly lower by ωB97M-V.", "ωB97M-V": 71.2, "PBE0-D3(BJ)": 70.0, "r²SCAN-D4": 70.1, "LC-ωPBE-D3(BJ)": 73.6, "ωB97M-V in C-PCM": 78.1}, {"member": "Sc(OH)F(H₂O)–NHSc(OH)₂(H₂O)", "note": "Binding first. The cluster's form has NH₂(Sc)(Sc) and OH(Sc) in place of the named form's NH(Sc)(Sc) and OH₂(Sc), since none was found that is clearly lower by ωB97M-V.", "ωB97M-V": 48.6, "PBE0-D3(BJ)": 50.1, "r²SCAN-D4": 38.6, "LC-ωPBE-D3(BJ)": 48.7, "ωB97M-V in C-PCM": 62.6}]}, {"quantity": "the path's highest free energy above the separate reactants at 25 °C, in kJ/mol", "methods_and_checks": ["Each cluster is a free molecule, whose name gives the bond that breaks after a dash, or as atoms 1 and 2 of its SMILES, and one step's rate isn't a film's etch rate. The functionals' values are def2-TZVPD single points by PySCF 2.15.1, in SMD water unless another continuum is named, on B3LYP-D4's structures, which a learned potential proposed, and with B3LYP-D4's vibrations. Any CCSD(T) is Psi4 1.11's DLPNO, with MP2's correction to the basis limit and ωB97M-V's solvation. The separate reactants are the cluster alone, and the etchant with its waters, each at 1 mol/L but for water, which is pure. Every method's barrier is along the path whose top is the lowest found by ωB97M-V, though it may start from a minimum beside that path, and every method's highest free energy is on that same path, which needn't be the lowest by the other methods. These calculations missed their check against measurements. ωB97M-V's barriers are 13 kJ/mol (17%) off on average for molecules in water, and order 49 of 53 clearly different pairs rightly, but its differences are about as far off as the measured ones are large. Against films' etch rates it's 27 kJ/mol (30%) off for Si, Ge and their compounds, and 44 (54%) too low for metals' oxides. It orders only 24 of 35 clear pairs of films rightly, and wrongly makes nitride faster than silica in dilute HF, and Ge slower than Si in H₂O₂.", "A metal starts with at most four neighbours here, fewer than it has in many solids, and so may react far more easily than its film. Its levels include its uptake of water, which is taken to be fast, so they aren't like for like with a nonmetal's. It can take up only the case's own few waters, which it shares with any second metal, so it may still have too few."], "members": [{"member": "Al(OH)F(H₂O)–NHAl(OH)₂(H₂O)", "ωB97M-V": 24.6, "PBE0-D3(BJ)": 17.8, "r²SCAN-D4": 5.2, "LC-ωPBE-D3(BJ)": 29.2, "ωB97M-V in C-PCM": 17.3}, {"member": "Ga(OH)F(H₂O)–NHGa(OH)₂(H₂O)", "ωB97M-V": 38.4, "r²SCAN-D4": 25.5, "LC-ωPBE-D3(BJ)": 57.2, "ωB97M-V in C-PCM": 21.7}, {"member": "In(OH)F(H₂O)–NHIn(OH)₂(H₂O)", "ωB97M-V": 5.3, "PBE0-D3(BJ)": 21.7, "r²SCAN-D4": -10.8, "LC-ωPBE-D3(BJ)": 22.7, "ωB97M-V in C-PCM": -25.8}, {"member": "Sc(OH)F(H₂O)–NHSc(OH)₂(H₂O)", "ωB97M-V": -46.3, "PBE0-D3(BJ)": -26.1, "r²SCAN-D4": -53.0, "LC-ωPBE-D3(BJ)": -32.1, "ωB97M-V in C-PCM": -74.2}]}]}